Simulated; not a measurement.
{"reaction": "Ru(dmpd)2 + Si(NH2)4 → Ru(dmpd)(NH2) + Si(NH2)3(CH(C(CH2)(CH3))2)", "site": "Si(NH2)4 stands for an amino group. The surface is silicon nitride.", "what": "Exchange. It breaks Ru–C and Si–N, and makes Ru–N and Si–C.", "abbreviations": {"dmpd": "2,4-dimethylpentadienyl, C7H11"}, "about": "In area-selective deposition, unwanted growth often starts at a few sites or flaws of the surface that should stay bare. This is one first reaction at such a site, of a precursor, a fragment of one, an inhibitor, a co-reactant or a by-product. The second reactant is a small molecule that stands for one site of a surface, and its other groups only cap the bonds that would go on into the solid. It's free in the gas, so it lacks the solid's stiffness, crowding and neighbouring sites, and a cap that bends round and binds can set a value or a trend. Each molecule is taken as a monomer, though some dimerise, as many of Al's do. The entropies and rates are those of two free molecules, so they don't give a chance of sticking to a surface. The reaction was listed by rule, so the same pair may react faster in another way, and its molecules may never have been made. A complex may be held by a cap, and needn't be the lowest. Formulas show which atoms were joined at the start, and no multiple bonds.", "method": {"program": "PySCF 2.15.1, in Gaussian basis sets with density fitting. Elements beyond Kr have scalar-relativistic core potentials, and lighter ones no relativity.", "search": "The learned potential OrbMol-v2 searched each molecule's shapes, conformers and spins. It sought the path from random guesses with the bonds half made, and by drawing the free molecules together, and followed each saddle down on both sides. Isomers of one complex are taken to interconvert freely.", "structures": "The lowest few forms of each molecule and the lowest path's saddles were relaxed in ωB97X-D3(BJ), in def2-TZVP with def2-SVP on C and H. So were that path's intermediates, and the reactants' complex and the deepest one where the potential binds them by over 34 kJ/mol, in one whole spin. That functional also gave the harmonic vibrations (by finite differences), the dipoles, the Mayer bond orders and the Hirshfeld charges, whose free atoms are spherical, spin-restricted Hartree–Fock ones.", "energies": "Single points on those structures in def2-TZVPD, with no counterpoise correction. ωB97M-V is the main method, and each molecule has the spin that is lowest in it. Open shells are unrestricted, and so is a singlet saddle, pair's complex or molecule with a partly filled d shell, where ωB97X-D3(BJ) finds that lower. Those states were tested for stability only in that functional, from which the others start. The d⁰ molecules of Cr, Ru and Os were tested too, unless a doubt says otherwise, but are taken as open shells only where all four functionals prefer that by 8 kJ/mol or more, since exact exchange favours it. Other singlet molecules are restricted and untested. r²SCAN has no exact exchange, and usually puts barriers too low. Spin–orbit coupling is left out, but for the levels of free O, OH and halogen atoms, which are from separate first-order PBE0 runs in our DFT code.", "thermal_terms": "Ideal gases at 1 bar, of rigid rotors with unscaled harmonic vibrations, each in one conformer. The entropy of modes under about 100 cm⁻¹ is damped by Grimme's formula. All the methods share these terms.", "rates": "Transition-state theory from the free reactants over each saddle, with Eckart's tunnelling. That is in series with their meeting, as hard spheres 5 Å across, and with the products' parting, by detailed balance with such a meeting (or for a single product, with its falling apart at kT/h). They're forward rates, in the limit of high pressure, with any complex in a steady state. An error of 10 kJ/mol changes one eightfold at 300 °C. The shared entropies' error can be tenfold too, and isn't in the spread."}, "known_errors": ["Against measurements on small molecules, ωB97M-V missed three of our five marks. Its reaction enthalpies are off by 7 kJ/mol on average (8%) in 27 cases with no transition metal, which passed, and by 20 (24%) in 14 with one, which missed. Its 16 rates of abstraction are off threefold on average, which passed. Its 12 other rates are off twentyfold, and their changes between like cases by 106%, which missed. The worst are its only two of transition metals: Ti(NMe2)4 with NH3 is ten million times too slow, for no known reason, and Fe(CO)4 with H2, which changes spin, 20,000 times too fast. Its 20 activation energies are off by 7 kJ/mol (42%), which missed. In that order CCSD(T), which lacks that Ti case, is off by 6%, 16%, elevenfold, eightfold and 21%. Four more cases have no calculated rate. Nearly all the rates are of silanes and germanes, and none is of Mo, W, Ru, Rh or Ir, nor of an exchange between centres, a silylation, an addition to an oxo or a transfer of O.", "In 47 random cases with a rate, most of them small, a separate search from other random starts gave one over ten times higher in 1 (2%), by 300,000 times, and over ten times lower in 2.", "DFT refines only the potential's lowest saddle for a stage, unless that fails. ", "No site's model was checked against a measurement on a surface. So a small difference between two sites may be chance."], "molecules": {"Ru(dmpd)2": {"spin": "singlet", "reacting_bonds": ["Ru–C 2.15 Å, order 0.51; summed over that group's 5 donor atoms, 2.79"], "charges_e": ["Ru +0.38"], "dipole_D": 2.13, "symmetry_number": 2}, "Si(NH2)4": {"spin": "singlet", "reacting_bonds": ["Si–N 1.72 Å, order 1.18"], "charges_e": ["Si +0.46"], "dipole_D": 0.01, "symmetry_number": 4}, "Ru(dmpd)(NH2)": {"spin": "singlet", "reacting_bonds": ["Ru–N 1.90 Å, order 0.91"], "charges_e": ["Ru +0.39"], "dipole_D": 1.37, "symmetry_number": 1}, "Si(NH2)3(CH(C(CH2)(CH3))2)": {"spin": "singlet", "reacting_bonds": ["Si–C 1.90 Å, order 0.94"], "charges_e": ["Si +0.45"], "dipole_D": 1.09, "symmetry_number": 1}}, "reaction_enthalpy_at_298_K_kJ_mol": {"ωB97M-V": 250.5, "PW6B95-D3(BJ)": 247.2, "PBE0-D3(BJ)": 243.9, "r²SCAN-D4": 246.9, "range": "6.6 kJ/mol, 3% of their mean size", "signs": "agree"}, "of_which_zero_point_kJ_mol": -9.0, "reaction_entropy_at_298_K_J_mol_K": 78.7, "ωB97M-V_reaction_free_energy_at_1_bar_kJ_mol": {"100 °C": 222.1, "200 °C": 215.6, "300 °C": 209.4, "400 °C": 203.3}, "paths": [{"whole_spin": "singlet", "tries": 124, "path": "The lowest found. A lower one may exist.", "stages": [{"imaginary_mode_cm-1": "212i", "enthalpy_over_the_free_reactants_at_298_K_kJ_mol": {"ωB97M-V": 174.3, "PW6B95-D3(BJ)": 173.9, "PBE0-D3(BJ)": 176.2, "r²SCAN-D4": 188.3, "range": "14.4 kJ/mol, 8% of their mean size", "signs": "agree"}, "of_which_zero_point_kJ_mol": 6.7, "entropy_at_298_K_J_mol_K": -188.3, "parting": ["Ru–C 2.47 Å, order 0.31", "Si–N 1.78 Å, order 0.96"], "forming": ["Ru–N 2.15 Å, order 0.44", "Si–C 2.56 Å, order 0.35"], "other_bonds_between_the_two": ["Ru–Si 2.75 Å, order 0.14", "Ru–N 2.17 Å, order 0.40"], "charge_on_the_first_reactants_atoms_e": -0.11, "structure_Å": "Ru 0.00 0.00 0.00; C -0.11 -0.96 -1.92; H 0.65 -0.78 -2.68; H -0.35 -2.02 -1.80; C -1.12 0.05 -1.83; C -1.16 1.19 -2.82; H -1.46 2.14 -2.36; H -0.19 1.34 -3.31; H -1.89 0.95 -3.61; C -2.03 0.14 -0.74; H -2.70 1.01 -0.72; C -1.96 -0.64 0.45; C -1.05 -1.74 0.58; H -1.00 -2.53 -0.17; H -0.93 -2.11 1.61; C -2.77 -0.17 1.64; H -2.89 0.93 1.65; H -2.31 -0.49 2.59; H -3.77 -0.62 1.61; C 2.31 4.26 -0.10; H 3.32 4.03 -0.44; H 2.09 5.30 0.18; C 1.34 3.32 -0.04; C -0.05 3.72 0.41; H -0.33 4.71 0.01; H -0.09 3.82 1.51; H -0.80 2.99 0.10; C 1.54 1.89 -0.40; H 0.64 1.68 -1.04; C 2.74 1.64 -1.29; C 3.98 1.36 -0.85; H 4.22 1.29 0.21; H 4.80 1.25 -1.57; C 2.50 1.77 -2.78; H 3.44 1.73 -3.35; H 1.85 0.97 -3.14; H 2.00 2.73 -2.99; N 2.33 -0.33 3.20; H 2.11 -1.31 3.22; H 2.32 0.05 4.13; Si 1.94 0.68 1.82; N 2.94 2.00 2.18; H 2.96 2.85 1.64; H 3.70 1.90 2.84; N 1.97 -0.60 0.59; H 2.60 -0.43 -0.19; H 2.09 -1.55 0.92; N 0.18 0.92 1.95; H -0.16 1.86 1.92; H -0.23 0.44 2.74"}], "lowest_complexes_found": [{"what": "the products' complex", "enthalpy_over_the_free_reactants_at_298_K_kJ_mol": {"ωB97M-V": 135.4, "PW6B95-D3(BJ)": 141.2, "PBE0-D3(BJ)": 137.6, "r²SCAN-D4": 144.5, "range": "9.1 kJ/mol, 7% of their mean size", "signs": "agree"}, "entropy_at_298_K_J_mol_K": -161.4, "parting": ["Ru–C 4.49 Å, order 0.00", "Si–N 3.44 Å, order 0.00"], "forming": ["Ru–N 2.09 Å, order 0.74", "Si–C 1.89 Å, order 0.98"], "other_bonds_between_the_two": ["Ru–N 2.22 Å, order 0.36", "Ru–Si 2.72 Å, order 0.21", "Ru–N 2.23 Å, order 0.35"], "charge_on_the_first_reactants_atoms_e": 0.0}]}], "rates": {"°C": [100, 200, 300, 400], "log10_rate_constant_cm3_per_molecule_and_s": {"ωB97M-V": [-41.1, -35.6, -32.2, -29.8], "PW6B95-D3(BJ)": [-40.9, -35.5, -32.1, -29.8], "PBE0-D3(BJ)": [-41.1, -35.8, -32.4, -29.9], "r²SCAN-D4": [-42.7, -37.1, -33.5, -30.9], "range": [1.8, 1.6, 1.4, 1.1]}, "ωB97M-V_log10_chance_per_collision": [-31.5, -26.1, -22.7, -20.3], "ωB97M-V_limited_at_300_°C_by": "a saddle", "ωB97M-V_tunnelling_factor_at_the_highest_saddle": [1.0, 1.0, 1.0, 1.0]}, "doubts": ["Some of these results are doubtful; see the notes after them."], "notes_on_the_results": {"doubts": ["The highest saddle is also held by another of the model's groups (Ru–N 2.17 Å, order 0.40). Unless that is a neighbouring group of the site itself, a surface may not offer it, so the saddle may lie too low.", "DFT didn't confirm the potential's lowest saddle for a stage of the singlet path, so the one given is from its next, which was up to 39 kJ/mol higher."]}, "run_times": ["search over shapes, conformers and spins, with the learned potential OrbMol-v2, 2 runs (28 to 37 atoms): 232 to 268 s each on 16 vCPUs (AMD EPYC).", "ωB97X-D3(BJ) relaxations and vibrations, and single points in four functionals, in PySCF, 2 runs (28 to 37 atoms): 2,195 to 5,352 s each on 16 vCPUs (AMD EPYC).", "search over shapes, conformers and spins, with the learned potential OrbMol-v2, 2 runs (13 to 22 atoms): 44 to 80 s each on 4 vCPUs (AMD EPYC, Intel Xeon).", "ωB97X-D3(BJ) relaxations and vibrations, and single points in four functionals, in PySCF, 2 runs (13 to 22 atoms): 249 to 5,247 s each on 8 vCPUs (AMD EPYC).", "search for a reaction's path, with the learned potential OrbMol-v2 (50 atoms): 8,702 s on 16 vCPUs (AMD EPYC).", "ωB97X-D3(BJ) saddle search and vibrations, and single points in four functionals, in PySCF (50 atoms): 49,650 s on 32 vCPUs (Intel Xeon).", "ωB97X-D3(BJ) relaxation of a complex, its vibrations, and single points in four functionals, in PySCF (50 atoms): 20,294 s on 32 vCPUs (AMD EPYC)."]}